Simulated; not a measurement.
{"formula": "Zr3NiAl2N", "space_group": "Fd-3m", "property": "Bader charges", "method": {"name": "r²SCAN, with Bader's analysis of the density", "program": "our DFT code", "known_error": "In our tests on over 100 crystals, our DFT code's and VASP's mean charges of an element differed by 0.01 e in the median, and by about 0.3 e at most, in perchlorates, where our DFT code's match a calculation with all the electrons."}, "notes": ["A Bader charge is not an oxidation state: in a salt it's usually smaller, and in an alloy it also counts how the atoms share the space.", "Our own script averages the atoms' charges, and gives any maximum of the density on a bond between two like atoms of a non-metal or metalloid to those atoms.", "Electrons between the atoms, as in an electride, count as an atom's unless the density has a maximum there."], "values": {"mean_charges_e": {"Zr": 1.35, "Ni": -2.44, "Al": 0.16, "N": -1.94}, "mean_basin_volumes_Å3": {"Zr": 15.0, "Ni": 22.9, "Al": 14.3, "N": 12.0}}, "structure": {"origin_choice": 2, "cell": {"a": 12.02}, "sites": [["Zr", "48f", 0.4351, 0.125, 0.125], ["Ni", "16c", 0, 0, 0], ["Al", "32e", 0.204, 0.204, 0.204], ["N", "16d", 0.5, 0.5, 0.5]], "relaxed_in": "r²SCAN", "starting_structure": "a guess, made by putting other elements into another crystal's structure, and relaxing or resizing it with learned potentials"}, "ground_state": {"method": "r²SCAN", "program": "our DFT code", "energy_above_hull_meV_per_atom": 0, "magnetic_order": "none"}, "run_times": {"this_property": ["Our DFT code, r²SCAN single point with Bader charges (28 atoms, 6×6×6 k-mesh): 41 s on 16 vCPUs (Intel Xeon)."]}}